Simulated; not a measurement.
{"formula": "BaNi2Al2", "space_group": "P4/nmm", "property": "plasma frequency and Fermi velocity", "method": {"name": "r²SCAN", "program": "The DFT code and BoltzTraP2 26.3.1", "known_error": "In our tests on 28 metals, its plasma frequencies missed the measured ones by 13% in the median and were mostly too high, most of all in the magnets Fe and FeSn, at 1.7 and 2.6 times the measured."}, "notes": ["BoltzTraP2 interpolated the bands from 270 irreducible k-points. The sums over the Fermi surface are at 300 K, without spin–orbit coupling. The plasma frequency is Drude's, unscreened. All electrons are taken to have one mean free path λ, which isn't calculated. Correlations that make electrons heavier are left out."], "caution": "The crystal's structure or ground state is in some doubt; see the notes after the results.", "structure": {"origin_choice": 2, "cell": {"a": 4.172, "c": 11.684}, "sites": [["Ba", "2c", 0.25, 0.25, 0.2495], ["Ni", "2a", 0.75, 0.25, 0], ["Ni", "2c", 0.25, 0.25, 0.6072], ["Al", "2b", 0.75, 0.25, 0.5], ["Al", "2c", 0.25, 0.25, 0.9086]], "relaxed_in": "r²SCAN", "starting_structure": "a guess, made by putting other elements into a known structure and scaling its cell"}, "values": {"plasma_frequency_eV": 4.16, "rms_fermi_velocity_1e5_m_per_s": 4.84, "resistivity_times_mean_free_path_1e-16_ohm_m2": 14.2, "lowest_plasma_frequency_eV": 2.51, "highest_plasma_frequency_eV": 4.78, "resistivity_times_mean_free_path_along_best_axis_1e-16_ohm_m2": 10.9, "resistivity_times_mean_free_path_along_worst_axis_1e-16_ohm_m2": 35.9}, "ground_state": {"method": "r²SCAN", "program": "dft", "energy_above_hull_meV_per_atom": 305, "magnetic_order": "none"}, "notes_on_the_results": {"notes": ["The plasma frequency is 4.78 eV in the ab plane and 2.51 along c, with a root mean square of 4.16. On their own k-mesh, these sums have 0.58 states per eV and atom at the Fermi level.", "The resistivity times λ is 10.9 × 10⁻¹⁶ Ω m² in the ab plane and 35.9 along c, with a harmonic mean of 14.2.", "The remaining notes are on the crystal's structure and ground state.", "The crystal's relaxation moved far from the starting structure."]}, "run_times": {"this_property": ["r²SCAN single point with band energies (10 atoms, 256 k-points, bands at 50 k-points): 19 s on 4 vCPUs (AMD EPYC).", "r²SCAN single point with band energies, 4 runs (10 atoms, 256 k-points): from 9 s (bands at 105 k-points) to 13 s (bands at 320 k-points) on 16 vCPUs (AMD EPYC), summing to 47 s.", "BoltzTraP2, band interpolation and Boltzmann transport, 3 runs (10 atoms, 10 bands): from 4 s (50 irreducible k-points) to 5 s (270 irreducible k-points) on 4 vCPUs (AMD EPYC), summing to 13 s.", "Together these used 15 vCPU-minutes."]}}